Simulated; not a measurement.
{"material": "P-6m2 MoP(10-10) on F-43m GaN(100)", "family": "metals on semiconductors and insulators", "design": {"substrate": "GaN F-43m", "film": "MoP", "fit": 1}, "method": "One abrupt interface between two stoichiometric slabs in vacuum, at 0 K, with the film strained to the substrate. Indices are on the axes of each space group's standard setting. Each crystal was relaxed beforehand in r²SCAN+rVV10 in VASP. The learned potential PET-MAD ranked its faces and endings, and with D3 chose the arrangement, and but for magnetic metals and some other magnets set the film's thinning and inner displacements and each slab's far face, which DFT holds as they are. r²SCAN+rVV10 in our DFT code (PAW, 480 eV, dipole correction) relaxed up to 6 Å on each side of the interface, and the same atoms of each slab alone, for up to three pairs of endings. The values are those of the pair with the highest work of separation less the cost of its two cuts, which is the potential's less what the bare slabs gain in DFT. Band edges are those of the unstrained bulk crystals in HSE06, plus any spin–orbit shift from r²SCAN in VASP, lined up by the atoms' potentials in each slab's middle, and followed to the interface along any field there.", "check_against_measurements": {"summary": "The barriers were compared with published measurements on 249 pairs, whatever face was measured and with a pair's two barriers related by its measured gap, and were 0.45 eV off for electrons and 0.53 for holes (root mean square), with the largest misses on wide gaps. Their differences between two substrates under one metal beat predicting none, though for electrons only narrowly without the gaps of over 5 eV, but those between two metals on one substrate didn't: they were 0.44 eV off against 0.38, though 70% of those measured at 0.2 eV or more had the right sign. The works were compared with those of 62 pairs, mostly from liquid drops on ceramics or glass and then raised by 28% (the median by which the solid metals' calculated surface energies exceed their liquids' measured surface tensions), and were 0.76 J/m² too high on average, most of all on nitrides, SiC and diamond, and their differences were worse than predicting none (1.04 against 0.54 J/m²). The dipole is unchecked. Where two metals' barriers were calculated to differ by 0.65 eV or more, the measured difference was typically a third of that, so a ranking of metals is the calculation's, and may not hold in real contacts. The 25 electron barriers that were calculated at 0.6 eV or less, with 1.5 eV or more for holes, were 0.5 eV too low on average. About a fifth of the library was added after this comparison: most of its magnets, ordered alloys and semimetals, every crystal of over 24 atoms, and those with Pr, Nd or a noble gas. Eleven electron barriers with those metals, seven of them Cr's, were then 0.77 eV off, or 0.43 without Cr on BN, which was 2.2 eV too low. Three more were stopped unfinished.", "properties": {"electron barrier": {"bar": "missed, with an error in a change of substrate of 0.63 eV, against a bar of 0.40 and 1.31 for predicting no change", "least_change_taken_as_resolved": "0.65 eV"}, "hole barrier": {"bar": "missed, with an error in a change of substrate of 0.80 eV, against a bar of 0.40 and 1.71 for predicting no change", "least_change_taken_as_resolved": "0.8 eV"}}, "failed": {"a barrier's change between two metals on one substrate": "an error of 0.44 eV, against a bar of 0.40 and 0.38 for predicting no change", "work of separation": "an error in a change of 1.04 J/m², against a bar of 0.45 and 0.54 for predicting no change"}}, "known_limit": "Against measurements of liquid metals on crystals with a gap, this method's works of separation did worse than predicting no change. They are those of ideal, clean faces, and can be many times the measured ones, above all on diamond, SiC and nitrides. Our DFT code often warns that a k-mesh, which is shifted off Γ, lacks the crystal's symmetry. For 107 bulk crystals with that warning, the HSE06 gaps were within 0.1 eV of VASP's. Its effect on the slabs is untested.", "warnings": ["Nothing tests how far the two crystals would react in time, or whether this interface could be grown. Other faces, endings or oxygen contents can give very different values."], "caution": "Some of these results are doubtful; see the notes after them.", "substrate": {"formula": "GaN", "space_group": "F-43m", "lattice_lengths_A": [4.497, 4.497, 4.497], "face": "(100)", "cells_in_the_ending": 2, "outer_planes_before_relaxing": "N, Ga₂ at 1.1 Å, N₂ at 2.2 Å", "on_the_relaxed_bare_face": "each element's outermost atom lies at a depth of 0.0 Å for N and 1.2 Å for Ga", "hse06_gap_eV": 3.0, "r2scan_rvv10_gap_without_spin_orbit_coupling_eV": 2.14, "spin_orbit_coupling_included": true, "bare_ionisation_energy_eV": 9.23, "bare_electron_affinity_eV": 6.23}, "film": {"formula": "MoP", "space_group": "P-6m2", "lattice_lengths_A": [3.229, 3.229, 3.18], "face": "(10-10)", "cells_in_the_ending": 1, "outer_planes_before_relaxing": "P, Mo at 0.9 Å, P at 2.8 Å", "on_the_relaxed_bare_face": "each element's outermost atom lies at a depth of 0.0 Å for P and 1.0 Å for Mo", "note": "The lattice lengths are the unstrained crystal's, and the bare levels the strained film's.", "bare_work_function_eV": 5.41}, "fit": "2 cells of MoP(10-10) on 2 of GaN(100), with [1-21-3] along [001], in 20.2 Å² and 56 atoms; the film is strained by +0.0% and −1.5% in the plane and +0.4% along its normal", "values": {"electron_barrier_eV": 0.63, "hole_barrier_eV": 2.37, "work_of_separation_J_per_m2": 3.52, "shortest_distance_across_A": 1.62, "interface_dipole_eV": -1.45}, "standard_errors": {}, "definitions": {"electron_barrier_eV": "The substrate's conduction edge less the Fermi level.", "hole_barrier_eV": "The Fermi level less the substrate's valence edge.", "work_of_separation_J_per_m2": "The energy to part the interface into two relaxed slabs, with the film still strained.", "shortest_distance_across_A": "The shortest distance between an atom of the substrate and one of the film.", "interface_dipole_eV": "How far joining raises the film's levels against the substrate's, from where a common vacuum level puts them."}, "search": ["the learned potential PET-MAD, with D3's dispersion, relaxed 32 placings of 2 pairs of endings, and has a work of separation of 3.64 J/m² for this one", "GaN(100) is made neutral by a partly filled outer plane, and ends, before relaxing and in 2 cells of its face, in N, Ga₂ at 1.1 Å, N₂ at 2.2 Å", "MoP ends, before relaxing and in one cell of its face, in P, Mo at 0.9 Å, P at 2.8 Å"], "other_endings": [], "bonding": "shortest distance across 1.62 Å (P–N, the film's atom first); contacts within 1.17 times their covalent radii and 0.7 Å of both atoms' shortest: P–N 4.9 per nm² at 1.62 Å, P–Ga 9.9 per nm² at 2.65 Å", "structure": {"cell_A": [[3.18, 3.18, 0.0], [-3.18, 3.18, 0.0], [0.0, 0.0, 48.0]], "symbols": "N Ga Ga N N Ga Ga N N Ga Ga N N Ga Ga N N Ga Ga N N Ga Ga N N Ga Ga N N Ga Ga N N Ga Ga N Mo P Mo P Mo P Mo P Mo P Mo P Mo P Mo P Mo P Mo P", "substrate_atoms": 36, "positions_from_the_learned_potential_A": [[-0.06, 1.59, 7.22], [0.01, 0.26, 8.43], [0.01, 2.92, 8.44], [1.59, 3.18, 9.54], [-1.59, 3.18, 9.54], [-1.57, 4.77, 10.68], [1.57, 4.77, 10.67], [-0.0, 1.59, 11.78], [0.0, 4.77, 11.79], [3.18, 3.18, 12.91], [-0.0, 3.18, 12.91], [1.59, 3.18, 14.04], [-1.59, 3.18, 14.04], [-1.59, 4.77, 15.16], [-1.59, 1.59, 15.16], [-0.0, 1.59, 16.29], [-0.0, 4.77, 16.29], [-3.18, 3.18, 17.41], [0.0, 3.18, 17.41], [1.59, 3.18, 18.53], [-1.59, 3.18, 18.53], [1.59, 1.59, 19.66], [1.59, 4.77, 19.66], [0.0, 1.59, 20.78], [-0.0, 4.77, 20.78], [3.18, 3.18, 21.89], [0.0, 3.18, 21.89], [1.59, 3.18, 23.03], [-1.59, 3.18, 23.01], [-1.59, 4.76, 24.12], [-1.59, 1.6, 24.12], [-0.0, 1.59, 25.26], [-0.0, 4.77, 25.26], [3.16, 3.18, 26.35], [0.03, 3.18, 26.35], [-1.59, 3.17, 27.25], [-0.0, 4.78, 40.78], [-1.59, 3.18, 40.05], [1.59, 1.59, 38.15], [-0.0, 0.0, 37.22], [0.0, 4.77, 35.35], [-1.59, 3.18, 34.41], [1.59, 1.59, 32.56], [3.17, 3.18, 31.62], [-0.01, 1.59, 29.83], [-1.59, 3.18, 28.87], [-0.0, 1.6, 40.78], [1.59, 3.18, 40.05], [-1.59, 1.59, 38.15], [-0.0, 3.18, 37.22], [0.0, 1.59, 35.35], [1.59, 3.18, 34.41], [-1.59, 1.59, 32.56], [0.01, 3.18, 31.62], [-0.0, 4.77, 29.83], [1.58, 3.18, 28.53]], "relaxed_positions_A": [[-0.06, 1.59, 7.22], [0.01, 0.26, 8.43], [0.01, 2.92, 8.44], [1.59, 3.18, 9.54], [-1.59, 3.18, 9.54], [-1.57, 4.77, 10.68], [1.57, 4.77, 10.67], [-0.0, 1.59, 11.78], [0.0, 4.77, 11.79], [3.18, 3.18, 12.91], [0.0, 3.18, 12.91], [1.59, 3.18, 14.04], [-1.59, 3.18, 14.04], [-1.59, 4.77, 15.16], [-1.59, 1.59, 15.16], [0.0, 1.59, 16.29], [0.0, 4.77, 16.29], [-3.18, 3.18, 17.41], [0.0, 3.18, 17.41], [1.59, 3.18, 18.53], [-1.59, 3.18, 18.53], [1.59, 1.59, 19.66], [1.59, 4.77, 19.66], [0.0, 1.59, 20.78], [0.0, 4.77, 20.78], [3.17, 3.18, 21.9], [0.0, 3.18, 21.9], [1.59, 3.18, 23.03], [-1.59, 3.18, 23.01], [-1.59, 4.75, 24.14], [-1.59, 1.61, 24.14], [-0.0, 1.59, 25.26], [-0.0, 4.77, 25.26], [3.11, 3.18, 26.39], [0.07, 3.18, 26.39], [-1.59, 3.18, 27.25], [-0.0, 4.78, 40.84], [-1.59, 3.18, 40.12], [1.59, 1.59, 38.22], [-0.0, 0.0, 37.28], [-0.0, 4.77, 35.42], [-1.59, 3.18, 34.47], [1.59, 1.59, 32.62], [3.16, 3.18, 31.67], [-0.0, 1.59, 29.85], [-1.59, 3.18, 28.88], [-0.0, 1.6, 40.84], [1.59, 3.18, 40.12], [-1.59, 1.59, 38.22], [-0.0, 3.18, 37.28], [-0.0, 1.59, 35.42], [1.59, 3.18, 34.47], [-1.59, 1.59, 32.62], [0.02, 3.18, 31.67], [-0.0, 4.77, 29.85], [1.59, 3.18, 28.56]], "largest_force_eV_per_A": 0.028}, "notes_on_the_results": {"warnings": ["Alone, the slab of GaN has states deep in its gap, as a face that isn't fully reconstructed does. Its bare levels, the dipole and the work may therefore be far from a real surface's, and so may the line-up where the crystals hardly bond."]}, "run_times": ["structure search with the learned potential PET-MAD and D3 (56 atoms): 114 s on 16 vCPUs (Intel Xeon).", "r²SCAN+rVV10 potentials and edges of a bulk crystal in our DFT code (2 atoms): 6 s on 16 vCPUs (AMD EPYC).", "HSE06 band edges of a bulk crystal in our DFT code (2 atoms): 4 s on 16 vCPUs (AMD EPYC).", "r²SCAN+rVV10 relaxation of a slab in our DFT code, 3 runs (20 to 56 atoms): 28 to 155 s each on 16 vCPUs (AMD EPYC).", "r²SCAN+rVV10 single point of a slab in our DFT code, 3 runs (20 to 56 atoms): 19 to 140 s each on 16 vCPUs (AMD EPYC, Intel Xeon)."]}